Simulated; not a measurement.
{"property": "migration barrier, by several methods", "host": "GaP", "host_structure": "zinc-blende", "defect": "interstitial C", "charge": 0, "unpaired_electrons": 0, "definition": "The highest point of the lowest path that was found on which the guest can travel without end in at least one direction, counted from the defect's lowest form (a form is a relaxed local minimum), at a fixed charge and spin. As for diffusion in equilibrium, the path needn't pass through that form, though a guest that starts there has to get out of it first. The guest may take a host atom's site while that atom stays beside it (within 3.3 Å for the lowest form, unless the path has a lower one, and about 4.7 Å on the way, or 0.3 Å more in the larger cell). It leaves out the energy to form the defect, and any trapping at others. That path is r²SCAN's, for travel in all three dimensions. A rough first look in r²SCAN tried the charges +4, +2, 0 and −2. This one was taken as the lowest of those over part of the gap. It needn't be the stable one at a given Fermi level.", "in_every_method": "The structures are r²SCAN's, in fixed supercells on the host's r²SCAN lattice, and the other methods' values are at those. A method shares the doubts of those that it builds on. There is no zero-point, thermal or spin–orbit term, and the two functionals have no added dispersion term. The values are for supercells with no spin polarisation, and a state with opposite moments on two parts of the defect can be lower.", "check_against_measurements": "The measured barriers were of guests and vacancies, mostly in silicon, all under 2.1 eV, and none of a halogen. RPA+ and CCSD(T) came no nearer than r²SCAN. The search can miss a lower form or path, which no later method would mend, and a measured barrier can include trapping or be along a harder direction.", "methods": [{"method": "r²SCAN", "program": "dft", "how": "Plane-wave PAW DFT, on the host's r²SCAN lattice, with the supercell fixed and all atoms free. Forms were relaxed from many starts and joined by climbing-image elastic bands, in r²SCAN at 420 eV, in 64 sites with 2×2×2 k-points. The search then went on from its low forms and hops in 216 sites with one mean-value k-point. In all it took 119 relaxations and 77 bands in r²SCAN. r²SCAN's barrier is from single points on the deciding structures, at 520 eV with 2×2×2 k-points. Those runs were made earlier, and aren't among the times below.", "known_error": "It missed 20 measured barriers in covalent semiconductors by 0.11 eV on average (at worst 0.75 too low).", "barrier_eV": 0.81}, {"method": "HSE06", "program": "dft", "how": "r²SCAN's value, plus the change from r²SCAN to HSE06 in self-consistent single points, in 64 sites at 520 eV with 2×2×2 k-points.", "known_error": "It missed 20 measured barriers in covalent semiconductors by 0.14 eV on average (at worst 0.76 too low).", "barrier_eV": 0.92}, {"method": "RPA+ on r²SCAN's orbitals", "program": "dft", "how": "r²SCAN's value, plus the change from r²SCAN to exact exchange with random-phase correlation and a local short-range correction, evaluated once on r²SCAN's orbitals. That is for the whole cell of 64 sites at 500 eV, without the cores' correlation, at the one k-point (½, ½, 0).", "known_error": "It missed 19 measured barriers in covalent semiconductors by 0.11 eV on average (at worst 0.78 too low). Another k-point moved its change by up to 0.24 eV in a test with a small gap, and by 0.03 or less in four others.", "barrier_eV": 0.66, "each_run_with_its_scf": ["15.4 minutes on 32 vCPUs, with 18 GiB", "14.8 minutes on 32 vCPUs, with 18 GiB"]}, {"method": "RPA+ on HSE06's orbitals", "program": "dft", "how": "HSE06's value, plus the change from HSE06 to exact exchange with random-phase correlation and a local short-range correction, evaluated once on HSE06's orbitals. That is for the whole cell of 64 sites at 500 eV, without the cores' correlation, at the one k-point (½, ½, 0).", "known_error": "It missed 20 measured barriers in covalent semiconductors by 0.11 eV on average (at worst 0.77 too low). Other k-points moved its change by up to 0.05 eV in five hops in Si and Ge.", "barrier_eV": 0.7, "each_run_with_its_scf": ["20.6 minutes on 32 vCPUs, with 23 GiB", "15.7 minutes on 32 vCPUs, with 23 GiB"]}, {"method": "CCSD(T) embedded in RPA+", "program": "dft", "how": "The value in RPA+ on HSE06's orbitals, plus the change when coupled cluster with singles, doubles and perturbative triples replaces it for 58 electrons on and around 1 C, 3 P and 3 Ga, in the same cell and at the same k-point. It keeps about 8 to 11 virtual natural orbitals for each occupied one, with an MP2 correction for more. The rest of the crystal stays in RPA+.", "known_error": "It missed 20 measured barriers in covalent semiconductors by 0.11 eV on average (at worst 0.73 too low). A larger region or more virtual orbitals moved it by up to 0.03 eV in five simple closed-shell hops.", "doubts": ["Some of these results are doubtful; see the notes after them."], "barrier_eV": 0.77, "each_run_with_its_scf_and_rpa": ["45.5 minutes on 32 vCPUs, with 38 GiB", "42.5 minutes on 32 vCPUs, with 39 GiB"], "notes_on_the_results": {"doubts": ["The region's orbitals weren't clearly set apart from the rest in both structures, so the two regions may not be alike."]}}], "warnings_in_those_runs": {"correlation_precision": "With these settings, the correlated method runs partly below double precision."}, "structures": {"about": "r²SCAN's places in the smaller cell, in Å, of the atoms near the change, at the minimum and then at the saddle, where like atoms are paired by nearness. The saddle needn't lie beside the minimum, so the arrows needn't show a single hop, and an atom's periodic image may be nearer to the guest than the place that is shown. A star marks CCSD(T)'s region.", "unit_cell_ang": [[5.451, 0.0, 0.0], [0.0, 5.451, 0.0], [0.0, 0.0, 5.451]], "supercell_ang": [[0.0, 0.0, 10.902], [10.902, 0.0, 0.0], [0.0, 10.902, 0.0]], "atoms": ["C* 0.00 0.00 0.00 → 0.38 -0.05 -0.76", "P* 0.54 -1.13 1.21 → 0.37 -1.20 1.28", "P* 0.54 1.21 -1.13 → 0.52 1.63 -1.26", "Ga* -1.86 0.03 0.03 → -1.43 -0.20 -0.07", "Ga* 1.74 0.02 -2.73 → 1.64 -0.11 -2.56", "Ga* 1.74 -2.73 0.02 → 1.70 -2.68 0.03", "P* 3.08 -1.36 -1.36 → 3.13 -1.38 -1.32"]}, "run_times": ["r²SCAN single point, in the DFT code, 2 runs (65 atoms): 20 to 21 s each on 16 vCPUs (AMD EPYC).", "HSE06 single point, in the DFT code, 2 runs (65 atoms): 129 to 199 s each on 16 vCPUs (AMD EPYC, Intel Xeon).", "RPA+ single point on r²SCAN's orbitals, in the DFT code, 2 runs (65 atoms): 890 to 926 s each on 32 vCPUs (AMD EPYC).", "RPA+ single point on HSE06's orbitals, in the DFT code, 2 runs (65 atoms): 941 to 1,241 s each on 32 vCPUs (AMD EPYC).", "CCSD(T) within RPA+ single point on HSE06's orbitals, in the DFT code, 2 runs (65 atoms): 2,554 to 2,732 s each on 32 vCPUs (AMD EPYC)."]}